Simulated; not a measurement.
{"material": "R3m BaTiO₃(11-20) on Fd-3m La₂Zr₂O₇(110)", "family": "junctions of semiconductors and insulators", "design": {"substrate": "La2Zr2O7", "film": "BaTiO3 R3m", "fit": 1}, "method": "One abrupt interface between two stoichiometric slabs in vacuum, at 0 K, with the film strained to the substrate. Indices are on the axes of each space group's standard setting. Each crystal was relaxed beforehand in r²SCAN+rVV10 in VASP. The learned potential PET-MAD ranked its faces and endings, and with D3 chose the arrangement, and but for magnetic metals and some other magnets set the film's thinning and inner displacements and each slab's far face, which DFT holds as they are. r²SCAN+rVV10 in our DFT code (PAW, 480 eV, dipole correction) relaxed up to 6 Å on each side of the interface, and the same atoms of each slab alone, for up to three pairs of endings. The values are those of the pair with the highest work of separation less the cost of its two cuts, which is the potential's less what the bare slabs gain in DFT. Band edges are those of the unstrained bulk crystals in HSE06, plus any spin–orbit shift from r²SCAN in VASP, lined up by the atoms' potentials in each slab's middle, and followed to the interface along any field there.", "check_against_measurements": {"summary": "The valence offsets were compared with published measurements on 103 pairs, whatever face was measured, and the conduction offsets on 40, many of them derived from measured gaps. They were 0.91 and 0.93 eV off (root mean square). Half of the valence offsets were within 0.38 eV, but 19 missed by over 1 eV, and the worst by 3.9 eV. Sorted afterwards, those with a face that is said to be made neutral by a partly filled plane, or with a warning of a field, did no better than predicting no change, and those with a gap of over 6 eV were about 1.2 eV off. The work and the dipole are unchecked. About a fifth of the library was added after this comparison: most of its magnets, ordered alloys and semimetals, every crystal of over 24 atoms, and those with Pr, Nd or a noble gas.", "properties": {"valence offset": {"bar": "missed, with a mean error in a change of 0.92 eV, against a bar of 0.35 and 1.76 for predicting no change", "least_change_taken_as_resolved": "0.95 eV"}, "conduction offset": {"bar": "missed, with a mean error in a change of 0.70 eV, against a bar of 0.35 and 1.42 for predicting no change", "least_change_taken_as_resolved": "0.95 eV"}}}, "known_limit": "Our DFT code often warns that a k-mesh, which is shifted off Γ, lacks the crystal's symmetry. For 107 bulk crystals with that warning, the HSE06 gaps were within 0.1 eV of VASP's. Its effect on the slabs is untested.", "warnings": ["Nothing tests how far the two crystals would react in time, or whether this interface could be grown. Other faces, endings or oxygen contents can give very different values."], "caution": "Some of these results are doubtful; see the notes after them.", "substrate": {"formula": "La2Zr2O7", "space_group": "Fd-3m", "lattice_lengths_A": [10.784, 10.784, 10.784], "face": "(110)", "cells_in_the_ending": 1, "outer_planes_before_relaxing": "O₂, LaZr at 0.3 Å, O₂ at 0.7 Å, La₂Zr₂O₆ at 2.2 Å (the cut goes through a plane of O₄, and leaves it partly filled, with O₂)", "on_the_relaxed_bare_face": "each element's outermost atom lies at a depth of 0.0 Å for O, 0.2 Å for La and 0.3 Å for Zr", "hse06_gap_eV": 5.55, "r2scan_rvv10_gap_without_spin_orbit_coupling_eV": 4.49, "spin_orbit_coupling_included": true, "bare_ionisation_energy_eV": 6.64, "bare_electron_affinity_eV": 1.1}, "film": {"formula": "BaTiO3", "space_group": "R3m", "lattice_lengths_A": [5.654, 5.654, 6.944], "face": "(11-20)", "cells_in_the_ending": 1, "outer_planes_before_relaxing": "O, BaTiO at 1.4 Å, O₂ at 2.8 Å (the cut goes through a plane of O₂, and leaves it partly filled, with O)", "on_the_relaxed_bare_face": "each element's outermost atom lies at a depth of 0.0 Å for O, 1.0 Å for Ba and 1.3 Å for Ti", "note": "The lattice lengths are the unstrained crystal's, and the bare levels the strained film's.", "hse06_gap_eV": 3.67, "r2scan_rvv10_gap_without_spin_orbit_coupling_eV": 2.6, "spin_orbit_coupling_included": true, "bare_ionisation_energy_eV": 7.29, "bare_electron_affinity_eV": 3.62}, "fit": "4 cells of BaTiO₃(11-20) on 1 of La₂Zr₂O₇(110), with [1-10-1] along [1-10], in 82.2 Å² and 250 atoms; the film is strained by −4.6% and −4.9% in the plane and +2.9% along its normal", "values": {"valence_offset_eV": -0.11, "conduction_offset_eV": -1.99, "work_of_separation_J_per_m2": 1.15, "shortest_distance_across_A": 1.88, "interface_dipole_eV": 0.54, "alignment": "between types I and II, as the two valence edges are nearly level"}, "standard_errors": {}, "definitions": {"valence_offset_eV": "The film's valence edge less the substrate's.", "conduction_offset_eV": "The film's conduction edge less the substrate's.", "work_of_separation_J_per_m2": "The energy to part the interface into two relaxed slabs, with the film still strained.", "shortest_distance_across_A": "The shortest distance between an atom of the substrate and one of the film.", "interface_dipole_eV": "How far joining raises the film's levels against the substrate's, from where a common vacuum level puts them."}, "search": ["the learned potential PET-MAD, with D3's dispersion, relaxed 32 placings, and has a work of separation of 1.26 J/m² for this one", "La₂Zr₂O₇ ends, before relaxing and in one cell of its face, in O₂, LaZr at 0.3 Å, O₂ at 0.7 Å, La₂Zr₂O₆ at 2.2 Å (the cut goes through a plane of O₄, and leaves it partly filled, with O₂)", "BaTiO₃ ends, before relaxing and in one cell of its face, in O, BaTiO at 1.4 Å, O₂ at 2.8 Å (the cut goes through a plane of O₂, and leaves it partly filled, with O)"], "other_endings": [], "bonding": "shortest distance across 1.88 Å (Ti–O, the film's atom first); contacts within 1.17 times their covalent radii and 0.7 Å of both atoms' shortest: Ti–O 2.4 per nm² at 1.88–1.93 Å, O–Zr 2.4 per nm² at 2.28–2.68 Å, O–La 6.1 per nm² at 2.45–2.69 Å, Ba–O 2.4 per nm² at 2.84–3.26 Å", "structure": {"cell_A": [[7.625, 0.0, 0.0], [0.0, 10.784, 0.0], [0.0, 0.0, 53.76]], "symbols": "O O La Zr O O La La Zr Zr O O O O O O O O O O La La Zr Zr O O O O La La Zr Zr O O O O O O O O O O La La Zr Zr O O O O La La Zr Zr O O O O O O O O O O La La Zr Zr O O O O La La Zr Zr O O O O O O O O O O La La Zr Zr O O O O La La Zr Zr O O O O O O O O La Zr O O O Ba Ti O O O Ba Ti O O O Ba Ti O O O Ba Ti O O O Ba Ti O O O Ba Ti O O O Ba Ti O O O Ba Ti O O O Ba Ti O O O Ba Ti O O O Ba Ti O O O Ba Ti O O O Ba Ti O O O Ba Ti O O O Ba Ti O O O Ba Ti O O O Ba Ti O O O Ba Ti O O O Ba Ti O O O Ba Ti O O O Ba Ti O O O Ba Ti O O O Ba Ti O O O Ba Ti O O O Ba Ti O O O Ba Ti O O O Ba Ti O O O Ba Ti O O", "substrate_atoms": 110, "positions_from_the_learned_potential_A": [[5.93, 8.13, 6.84], [1.7, 8.14, 6.83], [3.81, 9.62, 7.06], [7.62, 9.26, 7.16], [1.49, 0.01, 7.39], [6.13, 0.01, 7.39], [1.93, 6.74, 8.84], [5.7, 6.74, 8.83], [1.81, 1.2, 9.0], [5.82, 1.2, 9.0], [3.81, 8.34, 8.87], [0.0, 5.55, 8.99], [0.0, 2.13, 8.93], [3.81, 0.68, 8.71], [0.0, 8.57, 8.99], [3.81, 5.23, 8.92], [1.6, 10.75, 10.52], [2.25, 2.71, 10.38], [5.37, 2.71, 10.37], [6.03, 10.75, 10.53], [7.62, 4.05, 10.68], [3.81, 9.31, 10.91], [7.62, 9.36, 10.91], [3.81, 4.12, 10.69], [6.03, 8.11, 11.16], [5.38, 5.39, 11.19], [2.24, 5.39, 11.19], [1.6, 8.11, 11.17], [5.72, 1.35, 12.72], [1.91, 1.35, 12.72], [5.72, 6.74, 12.72], [1.91, 6.74, 12.72], [0.0, 2.7, 12.72], [3.81, 0.0, 12.72], [3.81, 7.63, 12.72], [0.0, 5.85, 12.72], [3.81, 3.16, 12.72], [0.0, 10.32, 12.72], [5.39, 5.39, 14.3], [6.05, 8.09, 14.3], [1.58, 8.09, 14.3], [2.23, 5.39, 14.3], [3.81, 9.44, 14.63], [0.0, 4.04, 14.63], [3.81, 4.04, 14.63], [0.0, 9.44, 14.63], [2.23, 2.7, 14.96], [1.58, 0.0, 14.96], [6.05, 0.0, 14.96], [5.39, 2.7, 14.96], [1.91, 6.74, 16.54], [5.72, 6.74, 16.54], [1.91, 1.35, 16.54], [5.72, 1.35, 16.54], [3.81, 8.09, 16.54], [0.0, 5.39, 16.54], [0.0, 2.23, 16.54], [3.81, 0.46, 16.54], [0.0, 8.55, 16.54], [3.81, 4.93, 16.54], [1.58, 0.0, 18.12], [2.23, 2.7, 18.12], [5.39, 2.7, 18.12], [6.05, 0.0, 18.12], [0.0, 4.04, 18.44], [3.81, 9.44, 18.44], [0.0, 9.44, 18.44], [3.81, 4.04, 18.44], [6.05, 8.09, 18.77], [5.39, 5.39, 18.77], [2.23, 5.39, 18.77], [1.58, 8.09, 18.77], [5.72, 1.35, 20.35], [1.91, 1.35, 20.35], [5.72, 6.74, 20.35], [1.91, 6.74, 20.35], [0.0, 2.7, 20.35], [3.81, 0.0, 20.35], [3.81, 7.63, 20.35], [0.0, 5.85, 20.35], [3.81, 3.16, 20.35], [0.0, 10.32, 20.35], [5.43, 5.37, 21.88], [6.1, 8.15, 21.86], [1.48, 8.19, 21.87], [2.37, 5.42, 21.9], [3.8, 9.15, 22.22], [0.08, 4.19, 22.21], [3.91, 4.08, 22.37], [7.57, 9.51, 22.24], [2.27, 2.73, 22.72], [1.47, 0.26, 22.37], [5.75, 0.08, 22.3], [5.67, 2.72, 22.69], [2.12, 6.3, 24.6], [5.85, 6.34, 24.64], [1.96, 1.24, 24.04], [5.96, 1.19, 23.99], [4.02, 7.9, 24.21], [0.15, 5.21, 24.13], [0.17, 1.8, 24.73], [4.01, 1.07, 24.59], [0.24, 7.63, 25.28], [3.97, 4.84, 24.22], [1.92, 9.93, 24.52], [6.79, 9.99, 24.27], [4.01, 9.69, 25.74], [0.41, 9.48, 25.81], [5.84, 8.49, 26.85], [2.22, 8.5, 26.88], [5.93, 0.38, 46.93], [0.21, 1.71, 45.88], [5.93, 9.99, 45.61], [0.22, 9.63, 45.75], [5.93, 0.35, 44.22], [5.93, 8.38, 44.25], [0.21, 9.82, 42.75], [5.93, 7.21, 42.8], [0.22, 1.67, 42.79], [5.93, 8.42, 41.35], [5.93, 0.33, 41.31], [0.21, 1.74, 39.88], [5.92, 9.89, 39.87], [0.22, 9.77, 39.88], [5.93, 0.33, 38.44], [5.93, 8.42, 38.4], [0.21, 9.83, 36.97], [5.92, 7.2, 36.97], [0.22, 1.69, 36.97], [5.93, 8.42, 35.53], [5.93, 0.33, 35.5], [0.21, 1.74, 34.06], [5.92, 9.89, 34.06], [0.22, 9.77, 34.06], [5.93, 0.34, 32.62], [5.93, 8.44, 32.58], [0.21, 9.83, 31.16], [5.94, 7.21, 31.18], [0.22, 1.69, 31.19], [5.98, 8.43, 29.72], [6.0, 0.36, 29.66], [0.2, 1.72, 28.01], [5.95, 9.82, 28.21], [0.23, 9.72, 28.04], [5.91, 0.34, 26.8], [5.93, 5.77, 46.93], [0.21, 7.1, 45.88], [5.93, 4.6, 45.61], [0.22, 4.24, 45.75], [5.93, 5.74, 44.22], [5.93, 2.99, 44.25], [0.21, 4.43, 42.75], [5.93, 1.82, 42.8], [0.22, 7.06, 42.79], [5.93, 3.03, 41.35], [5.93, 5.72, 41.31], [0.21, 7.14, 39.88], [5.92, 4.5, 39.87], [0.22, 4.38, 39.88], [5.93, 5.73, 38.44], [5.93, 3.03, 38.4], [0.21, 4.44, 36.97], [5.92, 1.8, 36.97], [0.22, 7.08, 36.97], [5.93, 3.03, 35.53], [5.93, 5.72, 35.5], [0.21, 7.14, 34.06], [5.92, 4.5, 34.06], [0.22, 4.38, 34.06], [5.93, 5.75, 32.62], [5.92, 3.05, 32.56], [0.21, 4.42, 31.19], [5.95, 1.76, 31.11], [0.22, 7.07, 31.17], [5.96, 2.99, 29.66], [5.95, 5.75, 29.71], [0.21, 7.04, 28.08], [5.93, 4.54, 28.39], [0.21, 4.26, 28.22], [5.86, 5.54, 26.88], [2.12, 0.38, 46.93], [4.03, 1.71, 45.88], [2.12, 9.99, 45.61], [4.03, 9.63, 45.75], [2.12, 0.35, 44.22], [2.12, 8.38, 44.25], [4.03, 9.82, 42.75], [2.12, 7.21, 42.8], [4.03, 1.67, 42.79], [2.12, 8.42, 41.35], [2.12, 0.33, 41.31], [4.02, 1.74, 39.88], [2.11, 9.89, 39.87], [4.03, 9.77, 39.88], [2.12, 0.33, 38.44], [2.12, 8.42, 38.4], [4.02, 9.83, 36.97], [2.11, 7.2, 36.97], [4.03, 1.69, 36.97], [2.12, 8.42, 35.53], [2.12, 0.33, 35.5], [4.02, 1.74, 34.06], [2.11, 9.89, 34.06], [4.03, 9.77, 34.06], [2.13, 0.35, 32.62], [2.13, 8.44, 32.58], [4.04, 9.84, 31.16], [2.11, 7.2, 31.2], [4.03, 1.68, 31.08], [2.08, 8.44, 29.73], [2.06, 0.36, 29.7], [4.03, 1.7, 28.22], [2.14, 9.83, 28.31], [4.03, 9.81, 28.31], [2.11, 0.36, 26.88], [2.12, 5.77, 46.93], [4.03, 7.1, 45.88], [2.12, 4.6, 45.61], [4.03, 4.24, 45.75], [2.12, 5.74, 44.22], [2.12, 2.99, 44.25], [4.03, 4.43, 42.75], [2.12, 1.82, 42.8], [4.03, 7.06, 42.79], [2.12, 3.03, 41.35], [2.12, 5.72, 41.31], [4.02, 7.14, 39.88], [2.11, 4.5, 39.87], [4.03, 4.38, 39.88], [2.12, 5.73, 38.44], [2.12, 3.03, 38.4], [4.02, 4.44, 36.97], [2.11, 1.8, 36.97], [4.03, 7.08, 36.97], [2.12, 3.03, 35.53], [2.12, 5.72, 35.5], [4.02, 7.14, 34.06], [2.11, 4.5, 34.06], [4.03, 4.38, 34.06], [2.13, 5.75, 32.62], [2.13, 3.05, 32.56], [4.03, 4.42, 31.2], [2.1, 1.77, 31.13], [4.03, 7.08, 31.11], [2.09, 2.99, 29.66], [2.1, 5.75, 29.71], [4.02, 7.08, 28.22], [2.12, 4.54, 28.38], [4.03, 4.23, 28.32], [2.18, 5.52, 26.88]], "relaxed_positions_A": [[5.93, 8.13, 6.84], [1.7, 8.14, 6.83], [3.81, 9.62, 7.06], [7.62, 9.26, 7.16], [1.49, 0.01, 7.39], [6.13, 0.01, 7.39], [1.93, 6.74, 8.84], [5.7, 6.74, 8.83], [1.81, 1.2, 9.0], [5.82, 1.2, 9.0], [3.81, 8.34, 8.87], [0.0, 5.55, 8.99], [0.0, 2.13, 8.93], [3.81, 0.68, 8.71], [0.0, 8.57, 8.99], [3.81, 5.23, 8.92], [1.6, 10.75, 10.52], [2.25, 2.71, 10.38], [5.37, 2.71, 10.37], [6.03, 10.75, 10.53], [7.62, 4.05, 10.68], [3.81, 9.31, 10.91], [7.62, 9.36, 10.91], [3.81, 4.12, 10.69], [6.03, 8.11, 11.16], [5.38, 5.39, 11.19], [2.24, 5.39, 11.19], [1.6, 8.11, 11.17], [5.72, 1.35, 12.72], [1.91, 1.35, 12.72], [5.72, 6.74, 12.72], [1.91, 6.74, 12.72], [0.0, 2.7, 12.72], [3.81, 0.0, 12.72], [3.81, 7.63, 12.72], [0.0, 5.85, 12.72], [3.81, 3.16, 12.72], [0.0, 10.32, 12.72], [5.39, 5.39, 14.3], [6.05, 8.09, 14.3], [1.58, 8.09, 14.3], [2.23, 5.39, 14.3], [3.81, 9.44, 14.63], [0.0, 4.04, 14.63], [3.81, 4.04, 14.63], [0.0, 9.44, 14.63], [2.23, 2.7, 14.96], [1.58, 0.0, 14.96], [6.05, 0.0, 14.96], [5.39, 2.7, 14.96], [1.91, 6.74, 16.54], [5.72, 6.74, 16.54], [1.91, 1.35, 16.54], [5.72, 1.35, 16.54], [3.81, 8.09, 16.54], [0.0, 5.39, 16.54], [0.0, 2.23, 16.54], [3.81, 0.46, 16.54], [0.0, 8.55, 16.54], [3.81, 4.93, 16.54], [1.58, 0.0, 18.12], [2.23, 2.7, 18.12], [5.39, 2.7, 18.12], [6.05, 0.0, 18.12], [0.0, 4.04, 18.44], [3.81, 9.44, 18.44], [0.0, 9.44, 18.44], [3.81, 4.04, 18.44], [6.05, 8.09, 18.77], [5.39, 5.39, 18.77], [2.23, 5.39, 18.77], [1.58, 8.09, 18.77], [5.72, 1.35, 20.35], [1.91, 1.35, 20.35], [5.72, 6.74, 20.35], [1.91, 6.74, 20.35], [0.0, 2.7, 20.35], [3.81, 0.0, 20.35], [3.81, 7.63, 20.35], [0.0, 5.85, 20.35], [3.81, 3.16, 20.35], [0.0, 10.32, 20.35], [5.43, 5.38, 21.91], [6.1, 8.13, 21.89], [1.48, 8.18, 21.9], [2.38, 5.42, 21.92], [3.79, 9.17, 22.2], [0.08, 4.19, 22.19], [3.91, 4.07, 22.36], [7.56, 9.51, 22.23], [2.26, 2.74, 22.73], [1.46, 0.25, 22.39], [5.75, 0.08, 22.31], [5.67, 2.72, 22.69], [2.11, 6.3, 24.55], [5.85, 6.34, 24.58], [1.96, 1.24, 24.05], [5.96, 1.2, 23.98], [4.02, 7.9, 24.22], [0.14, 5.2, 24.13], [0.17, 1.79, 24.77], [4.02, 1.05, 24.57], [0.24, 7.64, 25.3], [3.97, 4.83, 24.23], [1.92, 9.94, 24.56], [6.77, 9.99, 24.29], [4.02, 9.69, 25.74], [0.4, 9.48, 25.81], [5.84, 8.51, 26.89], [2.21, 8.53, 26.91], [5.94, 0.37, 46.95], [0.22, 1.71, 45.9], [5.93, 9.99, 45.63], [0.22, 9.63, 45.78], [5.94, 0.34, 44.24], [5.94, 8.38, 44.27], [0.22, 9.82, 42.77], [5.93, 7.2, 42.82], [0.22, 1.67, 42.81], [5.94, 8.42, 41.37], [5.94, 0.33, 41.34], [0.21, 1.74, 39.9], [5.93, 9.89, 39.9], [0.22, 9.77, 39.9], [5.94, 0.33, 38.46], [5.94, 8.42, 38.43], [0.21, 9.83, 36.99], [5.93, 7.19, 36.99], [0.22, 1.68, 36.99], [5.94, 8.42, 35.56], [5.94, 0.33, 35.52], [0.21, 1.74, 34.08], [5.93, 9.89, 34.08], [0.22, 9.77, 34.08], [5.93, 0.34, 32.65], [5.93, 8.44, 32.61], [0.21, 9.84, 31.19], [5.94, 7.21, 31.19], [0.22, 1.7, 31.23], [5.99, 8.44, 29.76], [6.01, 0.37, 29.71], [0.2, 1.72, 28.03], [5.95, 9.83, 28.22], [0.23, 9.75, 28.06], [5.9, 0.37, 26.85], [5.94, 5.76, 46.95], [0.22, 7.1, 45.9], [5.93, 4.6, 45.63], [0.22, 4.23, 45.78], [5.94, 5.73, 44.24], [5.94, 2.99, 44.27], [0.22, 4.43, 42.77], [5.93, 1.81, 42.82], [0.22, 7.06, 42.81], [5.94, 3.03, 41.37], [5.94, 5.72, 41.34], [0.21, 7.13, 39.9], [5.93, 4.5, 39.9], [0.22, 4.38, 39.9], [5.94, 5.72, 38.46], [5.94, 3.02, 38.43], [0.21, 4.44, 36.99], [5.93, 1.8, 36.99], [0.22, 7.07, 36.99], [5.94, 3.03, 35.56], [5.94, 5.72, 35.52], [0.21, 7.13, 34.08], [5.93, 4.5, 34.08], [0.22, 4.38, 34.08], [5.93, 5.75, 32.65], [5.92, 3.05, 32.59], [0.21, 4.42, 31.21], [5.95, 1.76, 31.12], [0.22, 7.07, 31.21], [5.97, 3.0, 29.69], [5.95, 5.76, 29.73], [0.21, 7.05, 28.07], [5.93, 4.56, 28.39], [0.21, 4.26, 28.24], [5.86, 5.56, 26.9], [2.12, 0.37, 46.95], [4.03, 1.71, 45.9], [2.12, 9.99, 45.63], [4.03, 9.63, 45.78], [2.12, 0.34, 44.24], [2.12, 8.38, 44.27], [4.03, 9.82, 42.77], [2.12, 7.2, 42.82], [4.03, 1.67, 42.81], [2.12, 8.42, 41.37], [2.12, 0.33, 41.34], [4.03, 1.74, 39.9], [2.11, 9.89, 39.9], [4.03, 9.77, 39.9], [2.12, 0.33, 38.46], [2.12, 8.42, 38.43], [4.03, 9.83, 36.99], [2.11, 7.19, 36.99], [4.03, 1.68, 36.99], [2.12, 8.42, 35.56], [2.12, 0.33, 35.52], [4.03, 1.74, 34.08], [2.11, 9.89, 34.08], [4.03, 9.77, 34.08], [2.14, 0.35, 32.66], [2.13, 8.44, 32.61], [4.04, 9.84, 31.18], [2.11, 7.21, 31.2], [4.03, 1.69, 31.12], [2.08, 8.44, 29.77], [2.06, 0.36, 29.75], [4.04, 1.71, 28.24], [2.14, 9.85, 28.32], [4.04, 9.81, 28.36], [2.13, 0.4, 26.93], [2.12, 5.76, 46.95], [4.03, 7.1, 45.9], [2.12, 4.6, 45.63], [4.03, 4.23, 45.78], [2.12, 5.73, 44.24], [2.12, 2.99, 44.27], [4.03, 4.43, 42.77], [2.12, 1.81, 42.82], [4.03, 7.06, 42.81], [2.12, 3.03, 41.37], [2.12, 5.72, 41.34], [4.03, 7.13, 39.9], [2.11, 4.5, 39.9], [4.03, 4.38, 39.9], [2.12, 5.72, 38.46], [2.12, 3.02, 38.43], [4.03, 4.44, 36.99], [2.11, 1.8, 36.99], [4.03, 7.07, 36.99], [2.12, 3.03, 35.56], [2.12, 5.72, 35.52], [4.03, 7.13, 34.08], [2.11, 4.5, 34.08], [4.03, 4.38, 34.08], [2.13, 5.75, 32.65], [2.14, 3.06, 32.59], [4.03, 4.42, 31.22], [2.11, 1.77, 31.14], [4.03, 7.08, 31.14], [2.09, 2.99, 29.68], [2.1, 5.75, 29.72], [4.02, 7.09, 28.24], [2.12, 4.55, 28.39], [4.03, 4.24, 28.34], [2.18, 5.55, 26.9]], "largest_force_eV_per_A": 0.055}, "notes_on_the_results": {"warnings": ["La₂Zr₂O₇'s bare levels, and so the dipole, are those of its partly filled plane, and may be far from a real surface's. So may the line-up, where the crystals hardly bond.", "The slab of BaTiO₃ carries a field, by which its levels are put 0.19 eV lower at the interface than in its middle. The values are less sure for that.", "In the slab of BaTiO₃, the elements' potentials have shifted from the bulk's by amounts that differ by 0.37 eV, and their mean places its edges.", "BaTiO₃'s bare levels, and so the dipole, are those of its partly filled plane, and may be far from a real surface's. So may the line-up, where the crystals hardly bond.", "The joined cell has rearranged, moving an atom of O in La₂Zr₂O₇ by 1.8 Å, and another search could end elsewhere.", "The crystals have begun to react or mix, and the values include that. These atoms have lost at least half of their shortest bonds to their own crystal, and are bonded to the other: 1 O of La₂Zr₂O₇ (from Zr to Ba)."]}, "run_times": ["structure search with the learned potential PET-MAD and D3 (250 atoms): 553 s on 16 vCPUs (Intel Xeon).", "r²SCAN+rVV10 potentials and edges of a bulk crystal in our DFT code, 2 runs (5 to 22 atoms): 8 to 9 s each on 16 vCPUs (AMD EPYC, Intel Xeon).", "HSE06 band edges of a bulk crystal in our DFT code (22 atoms): 13 s on 60 vCPUs (AMD EPYC).", "HSE06 band edges of a bulk crystal in our DFT code (5 atoms): 6 s on 16 vCPUs (AMD EPYC).", "r²SCAN+rVV10 relaxation of a slab in our DFT code, 3 runs (110 to 250 atoms): 82 to 657 s each on 16 vCPUs (AMD EPYC).", "r²SCAN+rVV10 single point of a slab in our DFT code, 3 runs (110 to 250 atoms): 60 to 346 s each on 16 vCPUs (AMD EPYC)."]}